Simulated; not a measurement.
{"formula": "LaGdS3", "space_group": "Pnma", "property": "magnetic ground state among collinear orders", "method": {"name": "r²SCAN", "program": "dft", "known_error": "On compounds whose moments are Gd's in our tests, it told rightly whether a magnet has a net moment or is an antiferromagnet in 74 of 88, and gave a net moment to 14 of the 68 antiferromagnets. Its competing phases and elements may have used any of our builds. Put on one zero, their energies agreed within 0.13 meV per atom in nine of ten, but about one magnetic run in fifty ended in another state."}, "notes": ["The moments are spins alone, and a site's is that within a sphere whose radius is about 0.4 of its atom's shortest bond.", "The gap in r²SCAN is typically 20 to 30% too narrow, by our tests."], "caution": "Some of these results are doubtful; see the notes after them.", "values": {"magnetic_order": "antiferromagnetic", "kind_of_order_is_decided_in_this_method": true, "net_moment_μB_per_formula_unit": 0.0, "site_moments_μB": {"Gd": [6.97, -6.97]}, "list_of_orders": [{"order": "the ground state's order (spins opposed in none of the Gd–Gd pairs at 4.08 Å, all at 4.24 Å, none at 4.73 Å, half at 7.43 Å and none at 7.46 Å)", "energy_meV_per_magnetic_atom": -1.3}, {"order": "spins opposed in all of the Gd–Gd pairs at 4.08 Å, half at 4.24 Å, half at 4.73 Å, none at 7.43 Å and half at 7.46 Å", "energy_meV_per_magnetic_atom": -1.3}, {"order": "spins opposed in all of the Gd–Gd pairs at 4.08 Å, half at 4.24 Å, half at 4.73 Å, half at 7.43 Å and half at 7.46 Å", "energy_meV_per_magnetic_atom": -1.3}, {"order": "spins opposed in all of the Gd–Gd pairs at 4.08 Å, half at 4.24 Å, half at 4.73 Å, all at 7.43 Å and half at 7.46 Å", "energy_meV_per_magnetic_atom": -1.3}, {"order": "parallel spins", "energy_meV_per_magnetic_atom": 0}]}, "structure": {"cell": {"a": 7.502, "b": 4.079, "c": 15.554}, "sites": [["La", "4c", 0.1432, 0.25, 0.2008], ["Gd", "4c", 0.2693, 0.25, 0.9562], ["S", "4c", 0.0127, 0.25, 0.3952], ["S", "4c", 0.1506, 0.25, 0.784], ["S", "4c", 0.3725, 0.25, 0.5615]], "relaxed_in": "r²SCAN", "starting_structure": "a guess, made by putting other elements into another crystal's structure, and relaxing or resizing it with learned potentials"}, "ground_state": {"method": "r²SCAN", "program": "dft", "energy_above_hull_meV_per_atom": 0}, "notes_on_the_results": {"notes": ["By their coarse meshes of k-points, the list's energies can be several meV off.", "Spins are parallel out to 4.08 Å, and opposed in all of the Gd–Gd pairs at 4.24 Å and in none at 4.73 Å.", "This is the lowest state found from ten collinear starts. The list's distances and energies, per Gd, are from rougher runs with fewer k-points, on the structure relaxed from parallel spins. With the full k-points, and relaxed only where that promised a gain, this state lies 1.3 meV per Gd below parallel spins. Relaxing this order promised next to no gain, so its structure is the one to which the parallel start relaxed. The list leaves out further states, from −0.8 up."]}}